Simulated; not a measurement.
{"formula": "Sr2Pd21As6", "space_group": "Fm-3m", "property": "Bader charges", "method": {"name": "r²SCAN, with Bader's analysis of the density", "program": "our DFT code", "known_error": "In our tests on over 100 crystals, our DFT code's and VASP's mean charges of an element differed by 0.01 e in the median, and by about 0.3 e at most, in perchlorates, where our DFT code's match a calculation with all the electrons."}, "notes": ["Sites are numbered by element in the order of the structure's list, and are given only where an element's atoms differ by 0.05 e or more.", "A Bader charge is not an oxidation state: in a salt it's usually smaller, and in an alloy it also counts how the atoms share the space.", "Our own script averages the atoms' charges, and gives any maximum of the density on a bond between two like atoms of a non-metal or metalloid to those atoms.", "Electrons between the atoms, as in an electride, count as an atom's unless the density has a maximum there."], "structure": {"cell": {"a": 12.469}, "sites": [["Sr", "8c", 0.25, 0.25, 0.25], ["Pd", "4a", 0, 0, 0], ["Pd", "32f", 0.3867, 0.3867, 0.3867], ["Pd", "48h", 0, 0.1736, 0.1736], ["As", "24e", 0.261, 0, 0]], "relaxed_in": "r²SCAN", "starting_structure": "a guess, made by putting other elements into another crystal's structure, and relaxing or resizing it with learned potentials"}, "values": {"mean_charges_e": {"Sr": 1.39, "Pd": -0.18, "As": 0.16}, "charges_of_unlike_sites_e": {"Pd1": 0.02, "Pd2": -0.14, "Pd3": -0.22}, "mean_basin_volumes_Å3": {"Sr": 16.9, "Pd": 17.6, "As": 13.4}}, "ground_state": {"method": "r²SCAN", "program": "our DFT code", "energy_above_hull_meV_per_atom": 0, "magnetic_order": "none"}, "run_times": {"this_property": ["Our DFT code, r²SCAN single point with Bader charges (29 atoms, 6×6×6 k-mesh): 40 s on 16 vCPUs (Intel Xeon)."]}}